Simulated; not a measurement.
{"property": "wetting of a surface by a metal: the energies of its first pseudomorphic layers", "metal": "Pt", "substrate": "Ir(110)", "series": ["Whole layers on Ir(110), by the metal", "Whole layers of Pt, by the substrate"], "slab": "The slab was cut from the bulk crystal, and its lowest 3 atoms are held. Its cell has 11 atoms.", "method": "Plane-wave PAW DFT, with a dipole correction, a 18×13 k-mesh shifted off Γ and 0.15 eV of Gaussian smearing, from which the energies are extrapolated to none. r²SCAN+rVV10 (cutoff 570 eV) chose the structures. PBEsol (420 eV), rev-vdW-DF2 (420 eV) and RPBE (420 eV) relaxed those again wherever they give a value, with no wider search. Each of these has its own lattice constant. In the DFT code each final energy had a search for lower electronic states with collinear spins, which doesn't try every magnetic order. There is no spin–orbit, zero-point or thermal term, and no vibrations were calculated. The free atom is in each method's lowest state, which needn't be the real atom's.", "search": "Each layer has one atom in the face's smallest cell. It was relaxed from each deep hollow of the best stack so far. The stacks of two and three were also built whole on the clean slab, with each layer in either of its two deepest places, and relaxed. Each method then relaxed the best again from a shifted start with no symmetry, while the other places may be saddles. The buried layer began as the first, with its atom and the substrate's top one swapped. The face's smallest cell allows nothing with a longer period, such as a slightly denser or looser layer, a dislocation, a ripple, or an alloy or antiferromagnetic order within a layer, any of which could lie lower. The clean face is unreconstructed too, which favours wetting where the real one reconstructs.", "definitions": "A layer's energy is the best stack's with it less the best without it, for each atom, over the unstrained bulk metal. If the first is negative, a whole layer is lower than large islands on this bare surface, so the metal wets it in equilibrium. If it's positive, this pseudomorphic layer alone doesn't wet.", "known_errors": "This method missed our own mark against measurements. In r²SCAN+rVV10 the first layer's sign gave the observed growth in 29 of 35 pairs, and wrongly said 'wets' in 1 and 'does not wet' in 5, while guessing that metals alone are wetted gets 29. Most of the latter misses are cobalt's. Real growth needn't be in equilibrium, and no nitride or carbide was among those pairs. On twelve of their own faces, metals' layers, which should be zero, were within 0.04 eV of it (about 1% of their cohesive energies). The smallest cell can hold a layer that isn't stable. ", "doubts": ["Some of these results are doubtful; see the notes after them."], "layers'_energies_over_the_bulk_metal_eV": {"layer 1": {"r²SCAN+rVV10": -0.55, "PBEsol": -0.55, "rev-vdW-DF2": -0.53, "RPBE": -0.53}, "layer 2": {"r²SCAN+rVV10": -0.12, "PBEsol": -0.11, "rev-vdW-DF2": -0.1, "RPBE": -0.1}, "layer 3": {"r²SCAN+rVV10": 0.1, "PBEsol": 0.1, "rev-vdW-DF2": 0.09, "RPBE": 0.09}}, "agreement_on_the_sign": {"layer 1": "all 4 methods agree", "layer 2": "all 4 methods agree", "layer 3": "all 4 methods agree"}, "first_layer's_change_of_the_surface_energy_J_per_m2": {"r²SCAN+rVV10": -0.85, "PBEsol": -0.85, "rev-vdW-DF2": -0.81, "RPBE": -0.79}, "first_layer's_binding_against_free_atoms_eV": {"r²SCAN+rVV10": 6.66, "PBEsol": 6.97, "rev-vdW-DF2": 6.43, "RPBE": 5.36}, "first_layer_buried_under_the_substrate's_top_layer_over_lying_on_it_eV": {"r²SCAN+rVV10": 0.79, "PBEsol": 0.77, "rev-vdW-DF2": 0.75, "RPBE": 0.76}, "free_atom's_unpaired_electrons": {"r²SCAN+rVV10": 2.0, "PBEsol": 2.0, "rev-vdW-DF2": 2.0, "RPBE": 2.0}, "bulk_metal_cohesive_energy_eV": {"r²SCAN+rVV10": 6.11, "PBEsol": 6.41, "rev-vdW-DF2": 5.9, "RPBE": 4.83}, "in_r²SCAN+rVV10": {"surface_cell_ang": [[2.711, 0.0], [0.0, 3.834]], "bulk_metal": "fcc, with a = 3.926 Å", "principal_strains_of_the_layers_percent": {"against its own fcc (110)": [-2.3, -2.3]}, "clean_slab": {"work_function_eV": 4.93}, "with 1 layer": {"neighbours_beneath_from_the_first_layer_up": ["1 Ir at 2.68 Å and 4 Ir at 2.70 Å, and straight above Ir at a depth of 2.68 Å"], "bader_charges_from_the_first_layer_up_e": [-0.15], "Hirshfeld_moments_from_the_first_layer_up_muB": [0.02], "top_layer's_d_band_centre_within_-10_to_8_eV_of_the_Fermi_level_eV": -2.58, "work_function_eV": 5.34, "atoms_ang": ["Ir 0.000 0.000 2.000", "Ir 1.356 1.917 3.356", "Ir 0.000 0.000 4.711", "Ir 1.356 1.917 6.071", "Ir 0.000 0.000 7.401", "Ir 1.356 1.917 8.771", "Ir 0.000 0.000 10.124", "Ir 1.356 1.917 11.487", "Ir 0.000 0.000 12.820", "Ir 1.356 1.917 14.170", "Ir 0.000 0.000 15.518", "Pt 1.356 1.917 16.852"]}, "with 2 layers": {"neighbours_beneath_from_the_first_layer_up": ["4 Ir at 2.75 Å and 1 Ir at 2.77 Å, and straight above Ir at a depth of 2.77 Å", "4 Pt at 2.69 Å and 1 Ir at 2.75 Å, and straight above Ir at a depth of 2.75 Å"], "bader_charges_from_the_first_layer_up_e": [-0.05, -0.09], "Hirshfeld_moments_from_the_first_layer_up_muB": [0.0, 0.0], "top_layer's_d_band_centre_within_-10_to_8_eV_of_the_Fermi_level_eV": -2.34, "work_function_eV": 5.25, "atoms_ang": ["Ir 0.000 0.000 2.000", "Ir 1.356 1.917 3.356", "Ir 0.000 0.000 4.711", "Ir 1.356 1.917 6.076", "Ir 0.001 0.000 7.389", "Ir 1.357 1.917 8.776", "Ir 0.003 0.000 10.125", "Ir 1.359 1.917 11.466", "Ir 0.005 0.000 12.851", "Ir 1.361 1.917 14.167", "Ir 0.006 0.000 15.504", "Pt 1.361 1.917 16.933", "Pt 2.717 3.834 18.250"]}, "with 3 layers": {"neighbours_beneath_from_the_first_layer_up": ["1 Ir at 2.72 Å and 4 Ir at 2.74 Å, and straight above Ir at a depth of 2.72 Å", "4 Pt at 2.78 Å and 1 Ir at 2.90 Å, and straight above Ir at a depth of 2.90 Å", "4 Pt at 2.68 Å and 1 Pt at 2.80 Å, and straight above Pt at a depth of 2.80 Å"], "bader_charges_from_the_first_layer_up_e": [-0.07, -0.01, -0.05], "Hirshfeld_moments_from_the_first_layer_up_muB": [0.01, 0.01, 0.02], "top_layer's_d_band_centre_within_-10_to_8_eV_of_the_Fermi_level_eV": -2.25, "work_function_eV": 5.52, "atoms_ang": ["Ir 0.000 0.000 2.000", "Ir 1.356 1.917 3.356", "Ir 0.000 0.000 4.711", "Ir 1.356 1.917 6.076", "Ir 0.000 0.000 7.396", "Ir 1.355 1.917 8.770", "Ir 0.000 0.000 10.130", "Ir 1.355 1.917 11.475", "Ir -0.001 0.000 12.832", "Ir 1.355 1.917 14.184", "Ir -0.001 0.000 15.498", "Pt 1.355 1.917 16.905", "Pt 2.710 3.834 18.402", "Pt 4.066 5.751 19.703"]}, "with the buried layer": {"top_atoms_ang": ["Ir 0.000 0.000 12.815", "Ir 1.356 1.917 14.175", "Pt 0.000 0.000 15.628", "Ir 1.356 1.917 16.819"]}}, "notes_on_the_results": {"doubts": ["The program questioned the state or energy of the free atom in PBEsol (fractionally_occupied_shell) and the free atom in rev-vdW-DF2 (fractionally_occupied_shell)."]}, "run_times": ["r²SCAN+rVV10 relaxation of a bulk metal in the DFT code, 2 runs (1 atoms): 10 to 12 s each on 8 vCPUs (AMD EPYC).", "r²SCAN+rVV10 relaxation of a clean slab (11 atoms): 221 s on 16 vCPUs (AMD EPYC).", "r²SCAN+rVV10 relaxation of whole layers, with the search for lower states, in the DFT code, 16 runs (12 to 14 atoms): 530 to 2,109 s each on 8 vCPUs (AMD EPYC, AMD EPYC 9755, Intel Xeon).", "r²SCAN+rVV10 relaxation of whole layers from a shifted start, with no symmetry, in the DFT code, 4 runs (12 to 14 atoms): 87 to 418 s each on 8 vCPUs (AMD EPYC).", "PBEsol relaxation of a bulk metal in the DFT code, 2 runs (1 atoms): 7 to 8 s each on 8 vCPUs (AMD EPYC).", "PBEsol relaxation of a clean slab (11 atoms): 13 s on 16 vCPUs (AMD EPYC).", "PBEsol relaxation of whole layers, with the search for lower states, in the DFT code, 4 runs (12 to 14 atoms): 80 to 148 s each on 8 vCPUs (AMD EPYC).", "PBEsol relaxation of whole layers from a shifted start, with no symmetry, in the DFT code, 4 runs (12 to 14 atoms): 49 to 66 s each on 8 vCPUs (AMD EPYC).", "rev-vdW-DF2 relaxation of a bulk metal in the DFT code, 2 runs (1 atoms): 7 to 9 s each on 8 vCPUs (AMD EPYC).", "rev-vdW-DF2 relaxation of a clean slab (11 atoms): 15 s on 16 vCPUs (AMD EPYC).", "rev-vdW-DF2 relaxation of whole layers, with the search for lower states, in the DFT code, 4 runs (12 to 14 atoms): 78 to 115 s each on 8 vCPUs (AMD EPYC).", "rev-vdW-DF2 relaxation of whole layers from a shifted start, with no symmetry, in the DFT code, 4 runs (12 to 14 atoms): 55 to 72 s each on 8 vCPUs (AMD EPYC).", "RPBE relaxation of a bulk metal in the DFT code, 2 runs (1 atoms): 8 to 9 s each on 8 vCPUs (AMD EPYC).", "RPBE relaxation of a clean slab (11 atoms): 15 s on 16 vCPUs (AMD EPYC).", "RPBE relaxation of whole layers, with the search for lower states, in the DFT code, 4 runs (12 to 14 atoms): 91 to 117 s each on 8 vCPUs (AMD EPYC).", "RPBE relaxation of whole layers from a shifted start, with no symmetry, in the DFT code, 4 runs (12 to 14 atoms): 51 to 84 s each on 8 vCPUs (AMD EPYC).", "r²SCAN+rVV10 single point of a clean slab, with the search for lower states, in the DFT code (11 atoms): 200 s on 16 vCPUs (AMD EPYC).", "r²SCAN+rVV10 states of a free atom in the DFT code (1 atoms): 323 s on 8 vCPUs (AMD EPYC).", "PBEsol single point of a clean slab, with the search for lower states, in the DFT code (11 atoms): 48 s on 16 vCPUs (AMD EPYC).", "PBEsol states of a free atom in the DFT code (1 atoms): 16 s on 8 vCPUs (AMD EPYC).", "rev-vdW-DF2 single point of a clean slab, with the search for lower states, in the DFT code (11 atoms): 61 s on 16 vCPUs (AMD EPYC).", "rev-vdW-DF2 states of a free atom in the DFT code (1 atoms): 41 s on 8 vCPUs (AMD EPYC).", "RPBE single point of a clean slab, with the search for lower states, in the DFT code (11 atoms): 53 s on 16 vCPUs (AMD EPYC).", "RPBE states of a free atom in the DFT code (1 atoms): 24 s on 8 vCPUs (AMD EPYC)."]}